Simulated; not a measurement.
{"series": "Adsorption of fluorinating gases on fluorinated α-Al₂O₃(0001), with 15.3 bridging F per nm²", "what_changes": "the gas", "about": "These values are gathered from the members' own records, and the series may have further members that aren't given here. A pair of members is compared in the methods that have both. The methods disagree on it if two put it in opposite orders, each by more than any stated margin, and it's otherwise too close to tell if one is within that margin. Signs are counted likewise. A percentage is null where the mean size is within the margin. Agreement between methods doesn't show that they're right.", "quantities": [{"quantity": "adsorption energy, in eV", "methods_and_checks": ["Plane-wave PAW DFT, with one adsorbate in a periodic slab's cell. A learned potential proposed the poses, r²SCAN+rVV10 relaxed the best, and the other functionals took its lowest structure, which they relaxed again on metals and left as it was elsewhere, so another form may be lower in them. Each value is for the lowest structure found in which the adsorbate stays whole, counted from the clean slab and the free adsorbate, and is negative for binding. A member that reacted in every start, or in effect in its lowest structure, is missing. Reactions weren't searched for and no barrier was calculated, so a member with no remark on a lower product may be only metastable too. Members can also differ in their cell, as each one's coverage shows, and unlike surfaces in their slab's thickness and in how fully they're ended."], "members": [{"member": "HF", "note": "0.7 per nm²; hydrogen-bonded; its class is unchecked against measurements", "r²SCAN+rVV10": -0.16, "rev-vdW-DF2": -0.12, "RPBE-D3": -0.14, "HSE06-D3": -0.14, "ωB97M-V": -0.13}, {"member": "F2", "note": "0.7 per nm²; no bond to the surface; its class is unchecked against measurements", "r²SCAN+rVV10": -0.12, "rev-vdW-DF2": -0.07, "RPBE-D3": -0.05, "HSE06-D3": -0.06, "ωB97M-V": -0.1}, {"member": "NF3", "note": "0.7 per nm²; no bond to the surface; its class is unchecked against measurements", "r²SCAN+rVV10": -0.19, "rev-vdW-DF2": -0.12, "RPBE-D3": -0.09, "HSE06-D3": -0.12, "ωB97M-V": -0.16}, {"member": "SF4", "note": "0.7 per nm²; no bond to the surface; its class is unchecked against measurements", "r²SCAN+rVV10": -0.28, "rev-vdW-DF2": -0.21, "RPBE-D3": -0.21, "HSE06-D3": -0.27, "ωB97M-V": -0.27}, {"member": "SF6", "note": "0.7 per nm²; no bond to the surface; its class is unchecked against measurements", "r²SCAN+rVV10": -0.24, "rev-vdW-DF2": -0.16, "RPBE-D3": -0.17, "HSE06-D3": -0.22, "ωB97M-V": -0.23}, {"member": "ClF3", "note": "0.7 per nm²; no bond to the surface; its class is unchecked against measurements", "r²SCAN+rVV10": -0.29, "rev-vdW-DF2": -0.2, "RPBE-D3": -0.17, "HSE06-D3": -0.23, "ωB97M-V": -0.27}, {"member": "XeF2", "note": "0.7 per nm²; no bond to the surface; its class is unchecked against measurements", "r²SCAN+rVV10": -0.27, "rev-vdW-DF2": -0.21, "RPBE-D3": -0.22, "HSE06-D3": -0.3, "ωB97M-V": -0.27}], "agreement": {"margin": 0.05, "all methods": {"on_each_member's_sign": {"agree": 6, "disagree": 0, "too_close_to_tell": 1}, "on_each_pair's_order": {"agree": 9, "disagree": 0, "too_close_to_tell": 12}}, "rev-vdW-DF2 against r²SCAN+rVV10": {"on_each_member's_sign": {"agree": 7, "disagree": 0}, "on_each_pair's_order": {"agree": 10, "disagree": 0, "too_close_to_tell": 11}, "mean_difference": 0.0657, "mean_absolute_difference_as_percent_of_the_mean_size": 29.7, "mean_absolute_difference_in_changes_between_members_as_percent_of_their_mean_size": 26.5}, "RPBE-D3 against r²SCAN+rVV10": {"on_each_member's_sign": {"agree": 6, "disagree": 0, "too_close_to_tell": 1}, "on_each_pair's_order": {"agree": 9, "disagree": 0, "too_close_to_tell": 12}, "mean_difference": 0.0714, "mean_absolute_difference_as_percent_of_the_mean_size": 32.3, "mean_absolute_difference_in_changes_between_members_as_percent_of_their_mean_size": 48.2}, "HSE06-D3 against r²SCAN+rVV10": {"on_each_member's_sign": {"agree": 7, "disagree": 0}, "on_each_pair's_order": {"agree": 12, "disagree": 0, "too_close_to_tell": 9}, "mean_difference": 0.03, "mean_absolute_difference_as_percent_of_the_mean_size": 17.4, "mean_absolute_difference_in_changes_between_members_as_percent_of_their_mean_size": 53.0}, "ωB97M-V against r²SCAN+rVV10": {"on_each_member's_sign": {"agree": 7, "disagree": 0}, "on_each_pair's_order": {"agree": 12, "disagree": 0, "too_close_to_tell": 9}, "mean_difference": 0.0171, "mean_absolute_difference_as_percent_of_the_mean_size": 7.7, "mean_absolute_difference_in_changes_between_members_as_percent_of_their_mean_size": 16.9}}}]}